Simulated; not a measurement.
{"material": "Fm-3m Ag(110) on Ia-3 Lu₂O₃(110)", "family": "metals on semiconductors and insulators", "design": {"substrate": "Lu2O3", "film": "Ag", "fit": 1}, "method": "One abrupt interface between two stoichiometric slabs in vacuum, at 0 K, with the film strained to the substrate. Indices are on the axes of each space group's standard setting. Each crystal was relaxed beforehand in r²SCAN+rVV10 in VASP. The learned potential PET-MAD ranked its faces and endings, and with D3 chose the arrangement, and but for magnetic metals and some other magnets set the film's thinning and inner displacements and each slab's far face, which DFT holds as they are. r²SCAN+rVV10 in our DFT code (PAW, 480 eV, dipole correction) relaxed up to 6 Å on each side of the interface, and the same atoms of each slab alone, for up to three pairs of endings. The values are those of the pair with the highest work of separation less the cost of its two cuts, which is the potential's less what the bare slabs gain in DFT. Band edges are those of the unstrained bulk crystals in HSE06, plus any spin–orbit shift from r²SCAN in VASP, lined up by the atoms' potentials in each slab's middle, and followed to the interface along any field there.", "check_against_measurements": {"summary": "The barriers were compared with published measurements on 249 pairs, whatever face was measured and with a pair's two barriers related by its measured gap, and were 0.45 eV off for electrons and 0.53 for holes (root mean square), with the largest misses on wide gaps. Their differences between two substrates under one metal beat predicting none, though for electrons only narrowly without the gaps of over 5 eV, but those between two metals on one substrate didn't: they were 0.44 eV off against 0.38, though 70% of those measured at 0.2 eV or more had the right sign. The works were compared with those of 62 pairs, mostly from liquid drops on ceramics or glass and then raised by 28% (the median by which the solid metals' calculated surface energies exceed their liquids' measured surface tensions), and were 0.76 J/m² too high on average, most of all on nitrides, SiC and diamond, and their differences were worse than predicting none (1.04 against 0.54 J/m²). The dipole is unchecked. Where two metals' barriers were calculated to differ by 0.65 eV or more, the measured difference was typically a third of that, so a ranking of metals is the calculation's, and may not hold in real contacts. The 25 electron barriers that were calculated at 0.6 eV or less, with 1.5 eV or more for holes, were 0.5 eV too low on average. About a fifth of the library was added after this comparison: most of its magnets, ordered alloys and semimetals, every crystal of over 24 atoms, and those with Pr, Nd or a noble gas. Eleven electron barriers with those metals, seven of them Cr's, were then 0.77 eV off, or 0.43 without Cr on BN, which was 2.2 eV too low. Three more were stopped unfinished.", "properties": {"electron barrier": {"bar": "missed, with an error in a change of substrate of 0.63 eV, against a bar of 0.40 and 1.31 for predicting no change", "least_change_taken_as_resolved": "0.65 eV"}, "hole barrier": {"bar": "missed, with an error in a change of substrate of 0.80 eV, against a bar of 0.40 and 1.71 for predicting no change", "least_change_taken_as_resolved": "0.8 eV"}}, "failed": {"a barrier's change between two metals on one substrate": "an error of 0.44 eV, against a bar of 0.40 and 0.38 for predicting no change", "work of separation": "an error in a change of 1.04 J/m², against a bar of 0.45 and 0.54 for predicting no change"}}, "warnings": ["The 4f electrons of Lu are held in the core, as for a trivalent atom, by pslibrary's PAW files with an added f projector that was set by agreement with VASP.", "Only those faces of Lu₂O₃ that have small cells were tried, so it may have one of lower energy.", "Nothing tests how far the two crystals would react in time, or whether this interface could be grown. Other faces, endings or oxygen contents can give very different values."], "caution": "Some of these results are doubtful; see the notes after them.", "substrate": {"formula": "Lu2O3", "space_group": "Ia-3", "face": "(110)", "cells_in_the_ending": 1, "outer_planes_before_relaxing": "Lu₃O₃, LuO₃ at 0.4 Å, LuO₃ at 1.8 Å, Lu₃O₂ at 2.2 Å", "on_the_relaxed_bare_face": "each element's outermost atom lies at a depth of 0.0 Å for O and 0.1 Å for Lu", "hse06_gap_eV": 5.72, "r2scan_rvv10_gap_without_spin_orbit_coupling_eV": 4.64, "spin_orbit_coupling_included": true, "bare_ionisation_energy_eV": 6.0, "bare_electron_affinity_eV": 0.29}, "film": {"formula": "Ag", "space_group": "Fm-3m", "face": "(110)", "cells_in_the_ending": 1, "outer_planes_before_relaxing": "Ag, Ag at 1.4 Å, Ag at 2.9 Å", "note": "The lattice lengths are the unstrained crystal's, and the bare levels the strained film's.", "bare_work_function_eV": 4.16}, "fit": "6 cells of Ag(110) on 1 of Lu₂O₃(110), with [1-10] along [1-1-1], in 74.1 Å² and 148 atoms; the film is strained by +2.4% and +2.4% in the plane and −1.5% along its normal", "values": {"electron_barrier_eV": 2.53, "hole_barrier_eV": 3.19, "work_of_separation_J_per_m2": 1.04, "shortest_distance_across_A": 2.34, "interface_dipole_eV": 1.35}, "standard_errors": {"work_of_separation_J_per_m2": 0.03, "electron_barrier_eV": 0.1, "hole_barrier_eV": 0.1, "interface_dipole_eV": 0.01, "shortest_distance_across_A": 0.03}, "definitions": {"electron_barrier_eV": "The substrate's conduction edge less the Fermi level.", "hole_barrier_eV": "The Fermi level less the substrate's valence edge.", "work_of_separation_J_per_m2": "The energy to part the interface into two relaxed slabs, with the film still strained.", "shortest_distance_across_A": "The shortest distance between an atom of the substrate and one of the film.", "interface_dipole_eV": "How far joining raises the film's levels against the substrate's, from where a common vacuum level puts them.", "standard_errors": "Rough allowances for tied endings, a field in a slab, charge in r²SCAN's bands or a semimetal's gap on the k-mesh. They aren't statistical, and leave out the method's own error."}, "search": ["the learned potential PET-MAD, with D3's dispersion, relaxed 32 placings of 2 pairs of endings, and has a work of separation of 1.09 J/m² for this one", "Lu₂O₃ ends, before relaxing and in one cell of its face, in Lu₃O₃, LuO₃ at 0.4 Å, LuO₃ at 1.8 Å, Lu₃O₂ at 2.2 Å"], "other_endings": ["in the same DFT with Lu₂O₃ ending in LuO₃, Lu₃O₂ at 0.4 Å, O at 0.6 Å, Lu₃O₃ at 2.0 Å, which ranks 0.06 J/m² behind: electron barrier 2.33 eV, hole barrier 3.38 eV, dipole +1.34 eV and work of separation 0.98 J/m², with a bare ionisation energy of 6.21 eV for Lu₂O₃ and Ag–O nearest across (its joined cell's furthest atom, of Ag, moved 0.34 Å)", "another pair of endings ties with the first, in this ranking or in the potential's alone, so its values could have come first"], "bonding": "shortest distance across 2.34 Å (Ag–O, the film's atom first); contacts within 1.17 times their covalent radii and 0.7 Å of both atoms' shortest: Ag–O 4.0 per nm² at 2.34–2.42 Å, Ag–Lu 9.4 per nm² at 2.94–3.29 Å", "structure": {"cell_A": [[8.868, 0.0, 0.0], [-2.956, 8.36, 0.0], [0.0, 0.0, 43.2]], "symbols": "O Lu O O Lu Lu O O Lu O Lu O O O Lu Lu O O O Lu O Lu O O Lu Lu O O Lu O Lu O O O Lu Lu O O O Lu O Lu O O Lu Lu O O Lu O Lu O O O Lu Lu O O O Lu O Lu O O Lu Lu O O Lu O Lu O O O Lu Lu O O O Lu O Lu O O Lu Lu O O Lu O Lu O O O Lu Lu O O O Lu Ag Ag Ag Ag Ag Ag Ag Ag Ag Ag Ag Ag Ag Ag Ag Ag Ag Ag Ag Ag Ag Ag Ag Ag Ag Ag Ag Ag Ag Ag Ag Ag Ag Ag Ag Ag Ag Ag Ag Ag Ag Ag Ag Ag Ag Ag Ag Ag", "substrate_atoms": 100, "positions_from_the_learned_potential_A": [[0.83, 4.13, 7.28], [4.18, 0.21, 7.51], [3.72, 2.29, 7.37], [6.44, 5.72, 7.51], [1.49, 2.15, 7.69], [4.46, 6.32, 7.72], [2.37, 6.75, 7.52], [8.2, 1.87, 7.87], [-1.2, 4.03, 7.86], [2.19, 0.01, 7.91], [1.67, 5.17, 8.95], [5.08, 7.59, 9.24], [5.08, 0.77, 9.29], [3.91, 5.05, 9.27], [4.25, 2.89, 9.37], [-1.66, 7.02, 9.28], [6.37, 3.28, 9.53], [2.0, 3.0, 9.56], [-0.44, 5.22, 9.52], [7.23, 1.23, 9.63], [-0.72, 8.26, 10.88], [4.23, 6.41, 11.01], [1.97, 6.21, 10.96], [-0.43, 2.23, 11.16], [-1.47, 4.19, 11.23], [1.47, 8.36, 11.24], [6.36, 6.13, 11.3], [3.94, 2.16, 11.46], [1.69, 1.96, 11.46], [6.63, 0.07, 11.57], [-1.28, 7.18, 12.81], [6.36, 3.13, 12.89], [3.93, 5.41, 12.9], [-0.45, 5.08, 12.98], [1.67, 5.5, 13.05], [7.59, 1.32, 13.05], [1.98, 3.36, 13.13], [0.83, 7.59, 13.21], [0.83, 0.77, 13.22], [4.24, 3.27, 13.29], [3.79, 8.36, 14.54], [7.19, 4.32, 14.62], [-2.25, 6.5, 14.63], [3.66, 1.77, 14.78], [4.43, 6.27, 14.86], [1.48, 2.09, 14.86], [-0.7, 2.41, 14.95], [2.25, 6.04, 15.1], [1.67, 8.22, 15.1], [5.08, 4.18, 15.18], [7.59, 0.91, 16.43], [2.12, 3.41, 16.51], [-0.83, 4.95, 16.52], [0.97, 0.82, 16.6], [-1.67, 7.04, 16.67], [4.24, 2.86, 16.67], [0.45, 7.46, 16.75], [4.94, 7.13, 16.83], [5.46, 1.05, 16.84], [1.28, 5.36, 16.92], [5.21, 4.09, 18.17], [1.28, 2.23, 18.24], [7.9, 2.05, 18.25], [2.51, 6.41, 18.4], [4.43, -0.0, 18.48], [-1.48, 4.18, 18.48], [3.4, 1.95, 18.57], [-1.98, 6.31, 18.72], [4.63, 6.13, 18.73], [0.7, 4.27, 18.8], [4.63, 3.01, 20.08], [0.44, 7.3, 20.15], [0.98, 1.22, 20.17], [5.47, 0.89, 20.24], [7.58, 1.33, 20.3], [1.69, 5.49, 20.3], [4.94, 7.54, 20.39], [6.75, 3.44, 20.49], [3.79, 4.96, 20.48], [-1.69, 7.44, 20.53], [0.86, 4.15, 21.83], [4.25, 0.1, 21.89], [3.63, 2.27, 21.87], [6.61, 5.96, 22.08], [1.45, 2.05, 22.19], [4.4, 6.29, 22.23], [2.24, 6.57, 22.21], [8.13, 1.84, 22.38], [-1.3, 4.05, 22.43], [-0.82, 8.32, 22.54], [1.7, 5.02, 23.65], [5.16, 7.65, 23.86], [5.15, 0.72, 23.77], [3.88, 4.84, 23.66], [4.17, 2.77, 23.87], [-1.67, 6.99, 23.88], [6.32, 3.24, 23.99], [1.98, 2.89, 24.12], [-0.39, 5.31, 24.09], [7.13, 1.21, 24.12], [3.92, 1.81, 35.92], [5.4, 3.9, 34.65], [3.92, 1.81, 33.16], [5.4, 3.9, 31.77], [3.94, 1.81, 30.35], [5.41, 3.93, 28.93], [4.01, 1.86, 27.5], [5.49, 4.05, 26.18], [0.96, 5.99, 35.92], [2.44, 8.08, 34.65], [0.97, 5.99, 33.16], [2.44, 8.08, 31.77], [0.96, 5.98, 30.33], [2.45, 8.07, 28.89], [0.97, 5.98, 27.44], [2.3, 8.03, 26.08], [0.96, 1.81, 35.92], [2.44, 3.9, 34.65], [0.97, 1.81, 33.16], [2.44, 3.9, 31.77], [0.95, 1.81, 30.34], [2.43, 3.87, 28.98], [0.82, 1.79, 27.48], [2.39, 3.76, 26.29], [-1.99, 5.99, 35.92], [-0.51, 8.08, 34.65], [-1.99, 5.99, 33.16], [-0.52, 8.08, 31.77], [-1.98, 5.98, 30.37], [-0.49, 8.11, 29.02], [-1.93, 6.04, 27.54], [-0.52, 8.22, 26.31], [6.87, 1.81, 35.92], [-0.51, 3.9, 34.65], [6.88, 1.81, 33.16], [-0.52, 3.9, 31.77], [6.87, 1.82, 30.31], [-0.52, 3.9, 28.88], [6.88, 1.79, 27.38], [-0.54, 3.97, 26.06], [3.92, 5.99, 35.92], [5.4, 8.08, 34.65], [3.92, 5.99, 33.16], [5.4, 8.08, 31.77], [3.91, 5.99, 30.35], [5.38, 8.06, 28.98], [3.83, 5.93, 27.47], [5.37, 7.92, 26.26]], "relaxed_positions_A": [[0.83, 4.13, 7.28], [4.18, 0.21, 7.51], [3.72, 2.29, 7.37], [6.44, 5.72, 7.51], [1.49, 2.15, 7.69], [4.46, 6.32, 7.72], [2.37, 6.75, 7.52], [8.2, 1.87, 7.87], [-1.2, 4.03, 7.86], [2.19, 0.01, 7.91], [1.67, 5.17, 8.95], [5.08, 7.59, 9.24], [5.08, 0.77, 9.29], [3.91, 5.05, 9.27], [4.25, 2.89, 9.37], [-1.66, 7.02, 9.28], [6.37, 3.28, 9.53], [2.0, 3.0, 9.56], [-0.44, 5.22, 9.52], [7.23, 1.23, 9.63], [-0.72, 8.26, 10.88], [4.23, 6.41, 11.01], [1.97, 6.21, 10.96], [-0.43, 2.23, 11.16], [-1.47, 4.19, 11.23], [1.47, 8.36, 11.24], [6.36, 6.13, 11.3], [3.94, 2.16, 11.46], [1.69, 1.96, 11.46], [6.63, 0.07, 11.57], [-1.28, 7.18, 12.81], [6.36, 3.13, 12.89], [3.93, 5.41, 12.9], [-0.45, 5.08, 12.98], [1.67, 5.5, 13.05], [7.59, 1.32, 13.05], [1.98, 3.36, 13.13], [0.83, 7.59, 13.21], [0.83, 0.77, 13.22], [4.24, 3.27, 13.29], [3.79, 8.36, 14.54], [7.19, 4.32, 14.62], [-2.25, 6.5, 14.63], [3.66, 1.77, 14.78], [4.43, 6.27, 14.86], [1.48, 2.09, 14.86], [-0.7, 2.41, 14.95], [2.25, 6.04, 15.1], [1.67, 8.22, 15.1], [5.08, 4.18, 15.18], [7.59, 0.91, 16.43], [2.12, 3.41, 16.51], [-0.83, 4.95, 16.52], [0.97, 0.82, 16.6], [-1.67, 7.04, 16.67], [4.24, 2.86, 16.67], [0.45, 7.46, 16.75], [4.94, 7.13, 16.83], [5.46, 1.05, 16.84], [1.28, 5.36, 16.92], [5.21, 4.09, 18.17], [1.28, 2.23, 18.24], [7.9, 2.05, 18.25], [2.51, 6.41, 18.4], [4.43, 0.0, 18.48], [-1.48, 4.18, 18.48], [3.4, 1.95, 18.57], [-1.98, 6.31, 18.72], [4.63, 6.13, 18.73], [0.7, 4.27, 18.8], [4.63, 3.01, 20.05], [0.44, 7.31, 20.12], [0.97, 1.22, 20.14], [5.47, 0.9, 20.21], [7.58, 1.32, 20.28], [1.69, 5.5, 20.28], [4.95, 7.55, 20.36], [6.75, 3.43, 20.45], [3.8, 4.96, 20.44], [-1.7, 7.45, 20.52], [0.87, 4.15, 21.78], [4.24, 0.1, 21.85], [3.62, 2.26, 21.81], [6.6, 5.96, 22.03], [1.46, 2.05, 22.14], [4.4, 6.29, 22.18], [2.24, 6.58, 22.16], [8.15, 1.87, 22.33], [-1.29, 4.05, 22.38], [-0.83, 8.32, 22.48], [1.7, 5.02, 23.58], [5.16, 7.68, 23.75], [5.14, 0.74, 23.7], [3.87, 4.84, 23.58], [4.18, 2.79, 23.8], [-1.69, 6.98, 23.81], [6.32, 3.23, 23.9], [2.0, 2.91, 24.03], [-0.38, 5.32, 23.99], [7.11, 1.23, 24.04], [3.92, 1.81, 35.84], [5.4, 3.9, 34.57], [3.92, 1.81, 33.08], [5.4, 3.9, 31.69], [3.94, 1.82, 30.26], [5.42, 3.94, 28.84], [4.03, 1.87, 27.41], [5.53, 4.05, 26.09], [0.96, 5.99, 35.84], [2.44, 8.08, 34.57], [0.97, 5.99, 33.08], [2.44, 8.08, 31.69], [0.96, 5.99, 30.24], [2.46, 8.07, 28.79], [0.98, 5.99, 27.34], [2.31, 8.07, 25.99], [0.96, 1.81, 35.84], [2.44, 3.9, 34.57], [0.97, 1.81, 33.08], [2.44, 3.9, 31.69], [0.95, 1.82, 30.26], [2.42, 3.88, 28.89], [0.82, 1.79, 27.38], [2.4, 3.73, 26.19], [-1.99, 5.99, 35.84], [-0.51, 8.08, 34.57], [-1.99, 5.99, 33.08], [-0.51, 8.08, 31.69], [-1.98, 5.98, 30.27], [-0.49, 8.12, 28.93], [-1.92, 6.05, 27.43], [-0.5, 8.23, 26.23], [6.87, 1.81, 35.84], [-0.51, 3.9, 34.57], [6.88, 1.81, 33.08], [-0.51, 3.9, 31.69], [6.86, 1.82, 30.22], [-0.52, 3.91, 28.78], [6.89, 1.79, 27.27], [-0.5, 3.99, 25.98], [3.92, 5.99, 35.84], [5.4, 8.08, 34.57], [3.92, 5.99, 33.08], [5.4, 8.08, 31.69], [3.91, 5.99, 30.26], [5.37, 8.05, 28.88], [3.83, 5.92, 27.35], [5.35, 7.91, 26.15]], "largest_force_eV_per_A": 0.073}, "notes_on_the_results": {"known_limit": "Against measurements of liquid metals on crystals with a gap, this method's works of separation did worse than predicting no change. They are those of ideal, clean faces, and can be many times the measured ones, above all on diamond, SiC and nitrides. Where our DFT code holds a lanthanide's 4f shell in the core, it uses pslibrary's PAW files with an added f projector. That projector was set by agreement with VASP, so a repeat in VASP isn't wholly independent. "}, "run_times": ["structure search with the learned potential PET-MAD and D3 (148 atoms): 194 s on 16 vCPUs (Intel Xeon).", "r²SCAN+rVV10 potentials and edges of a bulk crystal in our DFT code (40 atoms): 13 s on 16 vCPUs (AMD EPYC).", "HSE06 band edges of a bulk crystal in our DFT code (40 atoms): 102 s on 60 vCPUs (AMD EPYC).", "r²SCAN+rVV10 relaxation of a slab in our DFT code, 4 runs (100 to 148 atoms): 140 to 2,578 s each on 16 vCPUs (AMD EPYC).", "r²SCAN+rVV10 single point of a slab in our DFT code, 4 runs (100 to 148 atoms): 197 to 3,937 s each on 16 vCPUs (AMD EPYC).", "r²SCAN+rVV10 relaxation of a slab in our DFT code (48 atoms): 59 s on 16 vCPUs (Intel Xeon).", "r²SCAN+rVV10 single point of a slab in our DFT code (48 atoms): 107 s on 16 vCPUs (AMD EPYC)."]}